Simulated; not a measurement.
{"formula": "ZrV5Mo6", "space_group": "Immm", "property": "Bader charges", "method": {"name": "r²SCAN, with Bader's analysis of the density", "program": "our DFT code", "known_error": "In our tests on over 100 crystals, our DFT code's and VASP's mean charges of an element differed by 0.01 e in the median, and by about 0.3 e at most, in perchlorates, where our DFT code's match a calculation with all the electrons."}, "notes": ["Sites are numbered by element in the order of the structure's list, and are given only where an element's atoms differ by 0.05 e or more.", "A Bader charge is not an oxidation state: in a salt it's usually smaller, and in an alloy it also counts how the atoms share the space.", "Our own script averages the atoms' charges, and gives any maximum of the density on a bond between two like atoms of a non-metal or metalloid to those atoms.", "Electrons between the atoms, as in an electride, count as an atom's unless the density has a maximum there."], "values": {"mean_charges_e": {"Zr": 0.98, "V": 0.63, "Mo": -0.69}, "charges_of_unlike_sites_e": {"Mo1": -0.73, "Mo2": -0.67}, "mean_basin_volumes_Å3": {"Zr": 13.4, "V": 11.1, "Mo": 18.4}}, "structure": {"cell": {"a": 4.393, "b": 6.217, "c": 13.128}, "sites": [["Zr", "2a", 0, 0, 0], ["V", "2d", 0.5, 0, 0.5], ["V", "4i", 0, 0, 0.333], ["V", "4j", 0.5, 0, 0.1703], ["Mo", "4h", 0, 0.2388, 0.5], ["Mo", "8l", 0, 0.2556, 0.1712]], "relaxed_in": "r²SCAN", "starting_structure": "a guess, made by putting other elements into a known structure and scaling its cell"}, "ground_state": {"method": "r²SCAN", "program": "our DFT code", "energy_above_hull_meV_per_atom": 91, "magnetic_order": "none"}, "run_times": {"this_property": ["Our DFT code, r²SCAN single point with Bader charges (12 atoms, 480 k-points): 51 s on 4 vCPUs (Intel Xeon)."]}}